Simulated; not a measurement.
{"property": "nucleation of a metal on a surface: a small cluster, flat against heaped", "metal": "Re", "atoms": 5, "substrate": "graphene", "series": ["Re clusters on graphene, by the number of atoms", "Clusters of 5 atoms on graphene, by the metal", "Clusters of 5 Re atoms, by the substrate"], "slab": "It's one free-standing layer. Its cell has 50 atoms.", "method": "Plane-wave PAW DFT, with a dipole correction, a 4×4 k-mesh and 0.05 eV of Gaussian smearing, from which the energies are extrapolated to none. r²SCAN+rVV10 (cutoff 450 eV) chose the structures. PBEsol (420 eV) and rev-vdW-DF2 (420 eV) relaxed those again wherever they give a value, with no wider search. Each of these has its own lattice constant. In the DFT code each final energy had a search for lower electronic states with collinear spins, which doesn't try every magnetic order. There is no spin–orbit, zero-point or thermal term, and no vibrations were calculated. The free atom is in each method's lowest state, which needn't be the real atom's.", "search": "The learned potentials PET-MAD-S v1.6.0 and PET-OMat-S v1.0.0 (with D3) and a third one relaxed 470 random, grown and altered starts, and any that split or came within 4.3 Å of its periodic image was dropped. r²SCAN+rVV10 at 450 eV on a 2×2 k-mesh shifted off Γ began to relax 22 of their low structures, and went on with 7, of which 3 had the full settings. A potential also chose some of the relaxations' steps, but every structure here ends on DFT's own forces (at most 0.06 eV/Å, or 0.08 in the other relaxed methods). In PBEsol the lone adatom is a lower one, at another site or spin than the one that is printed, from a separate search for its diffusion in the same cell. The clusters had no such search, so that is left out of the agreement on the binding's sign.", "definitions": "A cluster is heaped if an atom sits on top of others, or stands over 1.2 Å above one and clearly further from the slab, so an upright one counts. Any other is called flat, and can be tilted, puckered or even three-dimensional. Either may be a saddle. One under which a bond of the slab has parted counts apart, as reacted. Reactions, alloying and defects weren't searched for. But for their difference, the energies are of the lower of flat and heaped, and a positive binding is a gain.", "known_errors": "This method missed our own marks against measurements. In r²SCAN+rVV10, dimers' binding on metals had a median error of 47% (0.09 eV; always guessing the measured median gives 34%), too strong in 6 of 14, with the right sign in 10 of 11 changes over 0.1 eV. Lone atoms' binding, nearly all on metals, had a median error of 26% (0.53 eV; always guessing the measured median gives 15%), too strong in 21 of 26, with the right sign in 48 of 62 changes over 0.1 eV. Whether the flat cluster of six is the lower gave the observed wetting in 50 of 59 pairs, and wrongly said 'wets' in 9 and 'does not wet' in 0, while guessing that metals alone are wetted gets 50. No nitride, silica or passivated face was among these. A search of twice the effort from another seed, on 25 random pairs of this sort, ended over 0.1 eV lower for 8 of 129 structures and as much higher for 1 (by at most 1.2 eV, or 11% of that one's binding against free atoms). It found 6 forms that the first hadn't, and missed 3. With a denser mesh (and a metal one layer thicker) or a wider sheet, the binding per atom of 12 clusters of four against free atoms moved by at most 0.09 eV (2%). Heaped less flat moved by at most 0.11 eV (10% of its mean size), but for one case whose new search missed the lowest heap, by 2.0 eV.", "energies_eV": {"heaped less flat, for the whole cluster (positive if flat is lower)": {"r²SCAN+rVV10": -2.2, "PBEsol": -2.16, "rev-vdW-DF2": -2.08}, "binding per atom, against lone adatoms": {"r²SCAN+rVV10": 3.75, "PBEsol": 4.16, "rev-vdW-DF2": 4.17}, "binding of the last atom, against a lone adatom": {"r²SCAN+rVV10": 5.32, "PBEsol": 5.59, "rev-vdW-DF2": 5.86}, "energy per atom over the bulk metal": {"r²SCAN+rVV10": 4.0, "PBEsol": 3.87, "rev-vdW-DF2": 3.72}, "binding per atom, against free atoms": {"r²SCAN+rVV10": 3.96, "PBEsol": 4.92, "rev-vdW-DF2": 4.36}, "binding against two clusters, of 3 and 2 atoms": {"r²SCAN+rVV10": 5.55, "PBEsol": 5.82, "rev-vdW-DF2": 5.7}}, "agreement_on_the_sign": {"heaped less flat, for the whole cluster (positive if flat is lower)": "all 3 methods agree", "binding per atom, against lone adatoms": "all 2 methods agree"}, "structures_in_r²SCAN+rVV10": {"surface_cell_ang": [[12.27, 0.0], [6.14, 10.63]], "flat": {"shape": "planar", "raised_atoms": 0, "distances_between_neighbours_ang": [2.25, 2.34, 2.34, 2.39, 2.39, 2.42, 3.3, 3.3], "each_atom's_nearest_in_the_slab_ang": ["C 2.19", "C 2.16", "C 2.19", "C 2.16", "C 2.17"], "heights_over_the_clean_slab's_highest_atom_but_H_ang": [2.13, 2.05, 2.13, 2.05, 2.34], "largest_move_of_a_slab_atom_but_H_ang": 0.41, "bader_charge_e": 1.4, "atoms'_Hirshfeld_moments_muB": [-0.1, 0.0, -0.1, 0.0, 1.2], "moment_of_the_cell_muB": 1.0, "work_function_eV": 4.36, "binding_within_the_cluster_lifted_off_and_frozen_eV": 14.93, "binding_of_that_frozen_cluster_to_the_slab_eV": 2.69, "distance_to_its_periodic_image_ang": 8.0, "atoms_from_its_middle_ang": ["Re -1.13 -1.81 -0.01", "Re -1.21 0.52 -0.09", "Re 1.13 -1.81 -0.01", "Re 1.21 0.53 -0.09", "Re 0.00 2.57 0.19"], "nearest_slab_atoms_ang": ["C 1.23 0.87 -2.23", "C -1.23 0.87 -2.22", "C 0.00 3.03 -1.93", "C 1.22 -1.92 -2.19", "C -1.22 -1.92 -2.19", "C 2.49 0.18 -2.23", "C -2.49 0.18 -2.23", "C 1.24 2.31 -2.03", "C -1.25 2.31 -2.03", "C -1.24 -3.37 -2.11", "C 1.23 -3.37 -2.11", "C 2.49 -1.23 -2.24", "C -2.49 -1.23 -2.24", "C 0.00 0.16 -2.54", "C 0.00 -1.22 -2.55", "C 0.00 4.47 -1.98", "C 0.00 -4.07 -2.09", "C 3.70 0.91 -2.18", "C -3.71 0.91 -2.18", "C 2.46 -4.07 -2.09", "C -2.46 -4.06 -2.09", "C 3.70 -1.94 -2.19", "C -3.70 -1.94 -2.19", "C 2.47 3.03 -2.08", "C -2.47 3.03 -2.08"]}, "heaped": {"shape": "three-dimensional", "raised_atoms": 2, "distances_between_neighbours_ang": [2.25, 2.26, 2.34, 2.35, 2.48, 2.52, 2.62, 2.64, 3.24, 3.26], "each_atom's_nearest_in_the_slab_ang": ["C 2.28, C 2.54", "C 4.07", "C 2.24, C 2.25, C 2.32, C 2.32, C 2.42, C 2.42", "C 2.28, C 2.53", "C 4.05"], "heights_over_the_clean_slab's_highest_atom_but_H_ang": [2.2, 3.84, 1.7, 2.17, 3.83], "largest_move_of_a_slab_atom_but_H_ang": 0.23, "bader_charge_e": 1.13, "atoms'_Hirshfeld_moments_muB": [0.0, 0.0, 0.0, 0.0, 0.0], "moment_of_the_cell_muB": 0.0, "work_function_eV": 3.56, "binding_within_the_cluster_lifted_off_and_frozen_eV": 16.7, "binding_of_that_frozen_cluster_to_the_slab_eV": 3.12, "distance_to_its_periodic_image_ang": 9.6, "atoms_from_its_middle_ang": ["Re -0.43 -1.55 -0.55", "Re -1.22 -0.08 1.10", "Re -0.62 1.02 -1.05", "Re 1.53 -0.43 -0.57", "Re 0.74 1.03 1.08"], "nearest_slab_atoms_ang": ["C -0.78 -0.11 -2.97", "C 0.45 0.59 -2.98", "C 1.69 -0.13 -2.83", "C -0.78 -1.56 -2.81", "C -2.03 0.58 -2.84", "C 0.47 2.02 -2.84", "C -2.01 2.01 -2.77", "C -0.78 2.72 -2.77", "C 1.70 -1.56 -2.83", "C 0.46 -2.27 -2.82", "C 2.93 0.59 -2.78", "C -2.02 -2.26 -2.77", "C 2.92 -2.26 -2.75", "C 0.46 -3.68 -2.74", "C -3.25 -0.14 -2.81", "C 1.70 2.73 -2.82"]}}, "lone_adatom": {"binding_against_the_free_atom_eV": {"r²SCAN+rVV10": 0.22, "PBEsol": 0.76, "rev-vdW-DF2": 0.2}, "in_r²SCAN+rVV10": {"each_atom's_nearest_in_the_slab_ang": ["C 3.59"], "heights_over_the_clean_slab's_highest_atom_but_H_ang": [3.29], "largest_move_of_a_slab_atom_but_H_ang": 0.02, "bader_charge_e": 0.03, "atoms'_Hirshfeld_moments_muB": [4.9], "moment_of_the_cell_muB": 5.0, "work_function_eV": 4.39}}, "free_atom's_unpaired_electrons": {"r²SCAN+rVV10": 5.0, "PBEsol": 5.0, "rev-vdW-DF2": 5.0}, "bulk_metal_cohesive_energy_eV": {"r²SCAN+rVV10": 7.96, "PBEsol": 8.79, "rev-vdW-DF2": 8.08}, "clean_slab_in_r²SCAN+rVV10": {"work_function_eV": 4.27}, "other_runs": "Those of the lone adatom, the clean slab and the other references are in this pair's record of two atoms, and each smaller cluster's in its own.", "run_times": ["relaxations with a learned potential, and not DFT, 5 runs (55 atoms): 1 to 10 s each on one shared H100.", "search for a cluster's structures on the learned potential PET-MAD-S v1.6.0 (55 atoms): 504 s on 8 vCPUs (AMD EPYC).", "search for a cluster's structures on the learned potential PET-OMat-S v1.0.0 (55 atoms): 351 s on 8 vCPUs (AMD EPYC).", "r²SCAN+rVV10 points of a first look at a cluster, in the DFT code, 12 runs (55 atoms): 255 to 668 s each on 8 vCPUs (AMD EPYC 9755, Intel Xeon).", "r²SCAN+rVV10 points of a first look at a cluster (first steps chosen on PET-MAD-S v1.6.0, corrected to them), in the DFT code, 6 runs (55 atoms): 264 to 409 s each on 8 vCPUs (AMD EPYC 9755).", "r²SCAN+rVV10 points of a first look at a cluster (first steps chosen on PET-OMat-S v1.0.0, corrected to them), in the DFT code, 4 runs (55 atoms): 274 to 414 s each on 8 vCPUs (AMD EPYC 9755, Intel Xeon).", "r²SCAN+rVV10 points that relax a cluster (first steps chosen on PET-MAD-S v1.6.0, corrected to them), in the DFT code, 3 runs (55 atoms): 190 to 312 s each on 8 vCPUs (AMD EPYC 9755, Intel Xeon).", "r²SCAN+rVV10 points that relax a cluster (first steps chosen on PET-OMat-S v1.0.0, corrected to them), in the DFT code, 2 runs (55 atoms): 177 to 369 s each on 8 vCPUs (AMD EPYC 9755).", "r²SCAN+rVV10 points that relax a cluster, in the DFT code, 2 runs (55 atoms): 186 to 785 s each on 8 vCPUs (AMD EPYC 9755).", "r²SCAN+rVV10 points that relax a cluster, with the search for lower states (first steps chosen on PET-OMat-S v1.0.0, corrected to them), in the DFT code (55 atoms): 979 s on 16 vCPUs (Intel Xeon).", "r²SCAN+rVV10 points that relax a cluster, with the search for lower states, in the DFT code, 2 runs (55 atoms): 756 to 2,258 s each on 16 vCPUs (Intel Xeon).", "PBEsol points that relax a cluster, with the search for lower states (first steps chosen on PET-OMat-S v1.0.0, corrected to them), in the DFT code (55 atoms): 496 s on 16 vCPUs (AMD EPYC 9755).", "rev-vdW-DF2 points that relax a cluster, with the search for lower states (first steps chosen on PET-OMat-S v1.0.0, corrected to them), in the DFT code (55 atoms): 273 s on 16 vCPUs (Intel Xeon).", "r²SCAN+rVV10 single points of a cluster lifted off its slab, with the search for lower states, in the DFT code, 2 runs (5 atoms): 298 to 406 s each on 8 vCPUs (Intel Xeon).", "PBEsol points that relax a cluster, with the search for lower states, in the DFT code (55 atoms): 321 s on 16 vCPUs (AMD EPYC 9755).", "rev-vdW-DF2 points that relax a cluster, with the search for lower states, in the DFT code (55 atoms): 230 s on 16 vCPUs (Intel Xeon)."]}